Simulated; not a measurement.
{"formula": "Hf5Co2In4", "space_group": "Pbam", "property": "magnetic ground state among collinear orders", "method": {"name": "r²SCAN", "program": "dft", "known_error": "On metals of V to Ni other than oxides and halides in our tests, it told rightly whether a magnet has a net moment or is an antiferromagnet in 82 of 96, made strong magnets' net moments 14% too large on average, and gave moments to 13 of 22 that have no magnetic order. Its competing phases and elements may have used any of our builds. Put on one zero, their energies agreed within 0.13 meV per atom in nine of ten, but about one magnetic run in fifty ended in another state."}, "notes": ["The moments are spins alone, and a site's is that within a sphere whose radius is about 0.4 of its atom's shortest bond.", "A label such as Hf2 counts that element's sites, in the structure's order.", "The values with spin–orbit coupling rest on a further run, with no atom moved and the spins started along c. All the others leave it out.", "Plain r²SCAN's moments in the antiferromagnetic metals that we tested were about right where the measured ones are large, but 1 to 2 μB too high where those are about 2 μB or less. Plain r²SCAN also gives moments, small or large, to many metals that have no magnetic order."], "caution": "Some of these results are doubtful; see the notes after them.", "values": {"magnetic_order": "antiferromagnetic", "kind_of_order_is_decided_in_this_method": true, "net_moment_μB_per_formula_unit": 0.0, "site_moments_μB": {"Hf2": [0.05, -0.05], "Co": [1.03, -1.03]}, "with_spin_orbit": {"sizes_of_spin_moments_μB": {"Co": 1.02}}, "without_it_on_the_same_k_points": {"sizes_of_spin_moments_μB": {"Co": 1.02}}, "list_of_orders": [{"order": "the ground state's order (spins opposed in none of the Co–Co pairs at 3.29 Å, all at 4.20 Å and none at 6.71 Å)", "energy_meV_per_magnetic_atom": -38}, {"order": "spins opposed in none of the Co–Co pairs at 3.29 Å, all at 4.20 Å and all at 6.71 Å", "energy_meV_per_magnetic_atom": -37}, {"order": "spins opposed in none of the Co–Co pairs at 3.29 Å, half at 4.20 Å and half at 6.71 Å", "energy_meV_per_magnetic_atom": -18.2}, {"order": "spins opposed in none of the Co–Co pairs at 3.29 Å, half at 4.20 Å and none at 6.71 Å", "energy_meV_per_magnetic_atom": -16.2}, {"order": "parallel spins (0.8 μB on Co)", "energy_meV_per_magnetic_atom": 0}, {"order": "spins opposed in all of the Co–Co pairs at 3.29 Å, half at 4.20 Å and all at 6.71 Å (0.4 μB on Co)", "energy_meV_per_magnetic_atom": 20}]}, "structure": {"cell": {"a": 7.487, "b": 17.159, "c": 3.287}, "sites": [["Hf", "2a", 0, 0, 0], ["Hf", "4g", 0.1415, 0.4154, 0], ["Hf", "4g", 0.2321, 0.723, 0], ["Co", "4h", 0.0545, 0.3052, 0.5], ["In", "4h", 0.0528, 0.8488, 0.5], ["In", "4h", 0.1928, 0.5671, 0.5]], "relaxed_in": "r²SCAN", "starting_structure": "a guess, made by putting other elements into another crystal's structure, and relaxing or resizing it with learned potentials"}, "ground_state": {"method": "r²SCAN", "program": "dft", "energy_above_hull_meV_per_atom": 0}, "notes_on_the_results": {"notes": ["By their coarse meshes of k-points, the list's energies can be several meV off.", "Spins are parallel out to 3.29 Å, and opposed in all of the Co–Co pairs at 4.20 Å and in all at 5.33 Å. The spins form (010) layers 1.9 to 6.7 Å apart, two up and two down.", "This is the lowest state found from 14 collinear starts. The list's distances and energies, per Co, are from rougher runs with fewer k-points, on the structure relaxed from parallel spins. With the two compared states relaxed and with the full k-points, this state lies 39 meV per Co below parallel spins. The list leaves out further states, from −14.1 up."]}}